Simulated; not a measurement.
{"series": "Local modes of C_Si–H_i in β-Si₃N₄, by charge", "what_changes": "the charge", "about": "These values are gathered from the members' own records, and the series may have further members that aren't given here. A pair of members is compared in the methods that have both. The methods disagree on it if two put it in opposite orders, each by more than any stated margin, and it's otherwise too close to tell if one is within that margin. Signs are counted likewise. A percentage is null where the mean size is within the margin. Agreement between methods doesn't show that they're right.", "quantities": [{"quantity": "the harmonic wavenumber of the highest local vibrational mode of the defect's light atoms and their neighbours, in cm⁻¹", "methods_and_checks": ["Plane-wave PAW DFT in VASP, by finite displacements, in cells of 64 to 224 sites. Each method relaxes the defect itself, on one fixed lattice. A mode counts as local only outside the host's phonon bands, so a defect with none may still vibrate faster than one whose mode lies in a gap between them. Another method's value is for the mode that is highest in r²SCAN, though it may not be that method's own highest. It's r²SCAN's value times their ratio, which may be from a smaller cell or fewer k-points. A small v is a vacancy. For modes of H, r²SCAN passed a check against 43 measured lines, mostly stretches, in Si, Ge, III–V and II–VI compounds and oxides. Taking the anharmonic fundamental where one is given, it was 3.3% off on average and 12% at worst, and its changes between defects in one host were 15% off, with the right sign in all 61 that were over 3%. Ten of those stretches have only a harmonic value, which was 5% too high on average. With the same anharmonic shifts, HSE06 was about 4% off (mostly too high), PBEsol 6% (mostly too low) and RPBE 3%."], "members": [{"member": "-3", "note": "In r²SCAN it lies 190% above the host's phonon bands. The light atom with the largest share is H (93%), which is nearest to C at 1.07 Å.", "r²SCAN": 3246.0, "HSE06": 3271.0, "PBEsol": 3096.0, "RPBE": 3190.0}, {"member": "-1", "note": "In r²SCAN it lies 170% above the host's phonon bands. The light atom with the largest share is H (92%), which is nearest to C at 1.09 Å.", "r²SCAN": 3024.0, "HSE06": 3060.0, "PBEsol": 2905.0, "RPBE": 2984.0}, {"member": "+1", "note": "In r²SCAN it lies 222% above the host's phonon bands. The light atom with the largest share is H (94%), which is nearest to N at 1.00 Å.", "r²SCAN": 3607.0, "HSE06": 3639.0, "PBEsol": 3346.0, "RPBE": 3481.0}], "agreement": {"margin": 10.0, "all methods": {"on_each_member's_sign": {"agree": 3, "disagree": 0}, "on_each_pair's_order": {"agree": 3, "disagree": 0}}, "HSE06 against r²SCAN": {"on_each_member's_sign": {"agree": 3, "disagree": 0}, "on_each_pair's_order": {"agree": 3, "disagree": 0}, "mean_difference": 31.0, "mean_absolute_difference_as_percent_of_the_mean_size": 0.9, "mean_absolute_difference_in_changes_between_members_as_percent_of_their_mean_size": 1.9}, "PBEsol against r²SCAN": {"on_each_member's_sign": {"agree": 3, "disagree": 0}, "on_each_pair's_order": {"agree": 3, "disagree": 0}, "mean_difference": -177.0, "mean_absolute_difference_as_percent_of_the_mean_size": 5.4, "mean_absolute_difference_in_changes_between_members_as_percent_of_their_mean_size": 24.4}, "RPBE against r²SCAN": {"on_each_member's_sign": {"agree": 3, "disagree": 0}, "on_each_pair's_order": {"agree": 3, "disagree": 0}, "mean_difference": -74.0, "mean_absolute_difference_as_percent_of_the_mean_size": 2.2, "mean_absolute_difference_in_changes_between_members_as_percent_of_their_mean_size": 14.8}}}]}